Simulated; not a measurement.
{"material": "F-43m BeTe(110) on Pnnm InS(010)", "family": "junctions of semiconductors and insulators", "design": {"substrate": "InS", "film": "BeTe", "fit": 1}, "method": "One abrupt interface between two stoichiometric slabs in vacuum, at 0 K, with the film strained to the substrate. Indices are on the axes of each space group's standard setting. Each crystal was relaxed beforehand in r²SCAN+rVV10 in VASP. The learned potential PET-MAD ranked its faces and endings, and with D3 chose the arrangement, and but for magnetic metals and some other magnets set the film's thinning and inner displacements and each slab's far face, which DFT holds as they are. r²SCAN+rVV10 in our DFT code (PAW, 480 eV, dipole correction) relaxed up to 6 Å on each side of the interface, and the same atoms of each slab alone, for up to three pairs of endings. The values are those of the pair with the highest work of separation less the cost of its two cuts, which is the potential's less what the bare slabs gain in DFT. Band edges are those of the unstrained bulk crystals in HSE06, plus any spin–orbit shift from r²SCAN in VASP, lined up by the atoms' potentials in each slab's middle, and followed to the interface along any field there.", "check_against_measurements": {"summary": "The valence offsets were compared with published measurements on 103 pairs, whatever face was measured, and the conduction offsets on 40, many of them derived from measured gaps. They were 0.91 and 0.93 eV off (root mean square). Half of the valence offsets were within 0.38 eV, but 19 missed by over 1 eV, and the worst by 3.9 eV. Sorted afterwards, those with a face that is said to be made neutral by a partly filled plane, or with a warning of a field, did no better than predicting no change, and those with a gap of over 6 eV were about 1.2 eV off. The work and the dipole are unchecked. About a fifth of the library was added after this comparison: most of its magnets, ordered alloys and semimetals, every crystal of over 24 atoms, and those with Pr, Nd or a noble gas.", "properties": {"valence offset": {"bar": "missed, with a mean error in a change of 0.92 eV, against a bar of 0.35 and 1.76 for predicting no change", "least_change_taken_as_resolved": "0.95 eV"}, "conduction offset": {"bar": "missed, with a mean error in a change of 0.70 eV, against a bar of 0.35 and 1.42 for predicting no change", "least_change_taken_as_resolved": "0.95 eV"}}}, "known_limit": "Our DFT code often warns that a k-mesh, which is shifted off Γ, lacks the crystal's symmetry. For 107 bulk crystals with that warning, the HSE06 gaps were within 0.1 eV of VASP's. Its effect on the slabs is untested.", "warnings": ["Nothing tests how far the two crystals would react in time, or whether this interface could be grown. Other faces, endings or oxygen contents can give very different values."], "caution": "Some of these results are doubtful; see the notes after them.", "substrate": {"formula": "InS", "space_group": "Pnnm", "lattice_lengths_A": [4.488, 10.7, 3.954], "face": "(010)", "cells_in_the_ending": 1, "outer_planes_before_relaxing": "S, In at 0.4 Å, In at 2.9 Å", "on_the_relaxed_bare_face": "each element's outermost atom lies at a depth of 0.0 Å for S and 1.0 Å for In", "hse06_gap_eV": 1.89, "r2scan_rvv10_gap_without_spin_orbit_coupling_eV": 1.48, "spin_orbit_coupling_included": true, "bare_ionisation_energy_eV": 6.97, "bare_electron_affinity_eV": 5.09}, "film": {"formula": "BeTe", "space_group": "F-43m", "lattice_lengths_A": [5.645, 5.645, 5.645], "face": "(110)", "cells_in_the_ending": 1, "outer_planes_before_relaxing": "BeTe, BeTe at 2.0 Å", "on_the_relaxed_bare_face": "each element's outermost atom lies at a depth of 0.0 Å for Te and 0.7 Å for Be", "note": "The lattice lengths are the unstrained crystal's, and the bare levels the strained film's.", "hse06_gap_eV": 2.38, "r2scan_rvv10_gap_without_spin_orbit_coupling_eV": 2.3, "spin_orbit_coupling_included": true, "bare_ionisation_energy_eV": 5.38, "bare_electron_affinity_eV": 2.99}, "fit": "4 cells of BeTe(110) on 5 of InS(010), with [1-10] along [001], in 88.7 Å² and 180 atoms; the film is strained by −0.6% and −0.9% in the plane and +0.5% along its normal", "values": {"valence_offset_eV": 0.61, "conduction_offset_eV": 1.11, "work_of_separation_J_per_m2": 0.92, "shortest_distance_across_A": 2.02, "interface_dipole_eV": -0.98, "alignment": "staggered (type II), with the lower conduction edge in InS and the higher valence edge in BeTe"}, "standard_errors": {}, "definitions": {"valence_offset_eV": "The film's valence edge less the substrate's.", "conduction_offset_eV": "The film's conduction edge less the substrate's.", "work_of_separation_J_per_m2": "The energy to part the interface into two relaxed slabs, with the film still strained.", "shortest_distance_across_A": "The shortest distance between an atom of the substrate and one of the film.", "interface_dipole_eV": "How far joining raises the film's levels against the substrate's, from where a common vacuum level puts them."}, "search": ["the learned potential PET-MAD, with D3's dispersion, relaxed 32 placings, and has a work of separation of 0.96 J/m² for this one", "InS ends, before relaxing and in one cell of its face, in S, In at 0.4 Å, In at 2.9 Å", "BeTe ends, before relaxing and in one cell of its face, in BeTe, BeTe at 2.0 Å"], "other_endings": [], "bonding": "shortest distance across 2.02 Å (Be–S, the film's atom first); contacts within 1.17 times their covalent radii and 0.7 Å of both atoms' shortest: Be–S 4.5 per nm² at 2.02–2.11 Å, Te–In 4.5 per nm² at 2.82–2.95 Å", "structure": {"cell_A": [[3.954, 0.0, 0.0], [0.0, 22.438, 0.0], [0.0, 0.0, 60.48]], "symbols": "S In In S S In In S S In In S S In In S S In In S S In In S S In In S S In In S S In In S S In In S S In In S S In In S S In In S S In In S S In In S S In In S S In In S S In In S S In In S S In In S S In In S S In In S S In In S S In In S S In In S Be Te Be Te Be Te Be Te Be Te Be Te Be Te Be Te Be Te Be Te Be Te Be Te Be Te Be Te Be Te Be Te Be Te Be Te Be Te Be Te Be Te Be Te Be Te Be Te Be Te Be Te Be Te Be Te Be Te Be Te Be Te Be Te Be Te Be Te Be Te Be Te Be Te Be Te Be Te Be Te", "substrate_atoms": 100, "positions_from_the_learned_potential_A": [[1.96, 1.84, 7.48], [3.94, 0.79, 8.46], [0.0, 3.92, 10.89], [1.98, 2.33, 11.22], [0.0, 0.08, 13.32], [1.98, 1.68, 13.68], [1.98, 2.8, 16.23], [0.0, 4.4, 16.59], [1.98, 2.16, 18.67], [0.0, 0.56, 19.03], [0.0, 3.93, 21.58], [1.98, 2.33, 21.94], [0.0, 0.08, 24.02], [1.98, 1.68, 24.38], [1.98, 2.8, 26.93], [0.0, 4.4, 27.29], [1.99, 2.08, 29.41], [0.02, 0.46, 29.73], [0.0, 3.43, 32.37], [1.98, 1.83, 32.9], [1.96, 6.33, 7.48], [3.94, 5.27, 8.46], [0.0, 8.41, 10.89], [1.98, 6.82, 11.22], [0.0, 4.57, 13.32], [1.98, 6.17, 13.68], [1.98, 7.29, 16.23], [0.0, 8.89, 16.59], [1.98, 6.65, 18.67], [0.0, 5.05, 19.03], [0.0, 8.42, 21.58], [1.98, 6.82, 21.94], [0.0, 4.57, 24.02], [1.98, 6.17, 24.38], [1.98, 7.29, 26.93], [0.0, 8.89, 27.29], [1.98, 6.52, 29.43], [3.95, 4.91, 29.82], [3.92, 8.55, 32.43], [1.94, 7.02, 32.87], [1.96, 10.81, 7.48], [3.94, 9.76, 8.46], [0.0, 12.9, 10.89], [1.98, 11.3, 11.22], [0.0, 9.06, 13.32], [1.98, 10.66, 13.68], [1.98, 11.78, 16.23], [0.0, 13.38, 16.59], [1.98, 11.13, 18.67], [0.0, 9.54, 19.03], [0.0, 12.9, 21.58], [1.98, 11.3, 21.94], [0.0, 9.06, 24.02], [1.98, 10.66, 24.38], [1.98, 11.78, 26.93], [0.0, 13.38, 27.29], [1.97, 11.17, 29.42], [3.95, 9.58, 29.78], [3.89, 13.78, 32.56], [1.91, 12.28, 32.97], [1.96, 15.3, 7.48], [3.94, 14.25, 8.46], [0.0, 17.39, 10.89], [1.98, 15.79, 11.22], [0.0, 13.55, 13.32], [1.98, 15.15, 13.68], [1.98, 16.27, 16.23], [0.0, 17.87, 16.59], [1.98, 15.62, 18.67], [0.0, 14.02, 19.03], [0.0, 17.39, 21.58], [1.98, 15.79, 21.94], [0.0, 13.55, 24.02], [1.98, 15.15, 24.38], [1.98, 16.27, 26.93], [0.0, 17.87, 27.29], [1.95, 15.71, 29.36], [3.93, 14.14, 29.76], [3.7, 18.03, 32.12], [1.75, 16.62, 32.8], [1.96, 19.79, 7.48], [3.94, 18.74, 8.46], [0.0, 21.87, 10.89], [1.98, 20.28, 11.22], [0.0, 18.04, 13.32], [1.98, 19.63, 13.68], [1.98, 20.75, 16.23], [0.0, 22.35, 16.59], [1.98, 20.11, 18.67], [0.0, 18.51, 19.03], [0.0, 21.88, 21.58], [1.98, 20.28, 21.94], [0.0, 18.04, 24.02], [1.98, 19.63, 24.38], [1.98, 20.75, 26.93], [0.0, 22.35, 27.29], [2.02, 20.21, 29.32], [0.07, 18.62, 29.58], [3.94, 21.57, 32.19], [2.0, 19.99, 32.68], [3.9, 8.35, 52.35], [1.92, 7.24, 53.0], [1.92, 5.98, 50.91], [3.9, 10.16, 50.82], [3.9, 8.76, 48.82], [1.92, 7.35, 48.85], [1.92, 5.97, 46.84], [3.9, 10.17, 46.84], [3.9, 8.77, 44.84], [1.92, 7.36, 44.84], [1.92, 5.97, 42.83], [3.9, 10.17, 42.83], [3.9, 8.77, 40.82], [1.92, 7.36, 40.82], [1.93, 6.01, 38.85], [3.89, 10.11, 38.88], [3.9, 8.73, 36.89], [1.93, 7.38, 36.85], [1.94, 6.17, 34.73], [3.89, 10.07, 34.89], [3.9, 13.96, 52.35], [1.92, 12.85, 53.0], [1.92, 11.59, 50.91], [3.9, 15.77, 50.82], [3.9, 14.37, 48.82], [1.92, 12.96, 48.85], [1.92, 11.58, 46.84], [3.9, 15.78, 46.84], [3.9, 14.38, 44.84], [1.92, 12.97, 44.84], [1.92, 11.58, 42.83], [3.9, 15.78, 42.83], [3.9, 14.38, 40.82], [1.92, 12.97, 40.82], [1.91, 11.47, 38.92], [3.89, 15.79, 38.83], [3.86, 14.11, 37.08], [1.89, 12.76, 36.93], [1.91, 11.47, 34.81], [3.82, 15.34, 35.09], [3.9, 19.57, 52.35], [1.92, 18.46, 53.0], [1.92, 17.2, 50.91], [3.9, 21.38, 50.82], [3.9, 19.98, 48.82], [1.92, 18.57, 48.85], [1.92, 17.19, 46.84], [3.9, 21.38, 46.84], [3.9, 19.99, 44.84], [1.92, 18.58, 44.84], [1.92, 17.19, 42.83], [3.9, 21.38, 42.83], [3.9, 19.99, 40.82], [1.92, 18.58, 40.82], [1.91, 17.24, 38.73], [3.9, 21.37, 38.74], [3.9, 20.03, 36.63], [1.91, 18.56, 36.56], [1.83, 16.69, 34.84], [0.01, 21.94, 34.97], [3.9, 2.74, 52.35], [1.92, 1.63, 53.0], [1.92, 0.37, 50.91], [3.9, 4.55, 50.82], [3.9, 3.15, 48.82], [1.92, 1.74, 48.85], [1.92, 0.36, 46.84], [3.9, 4.56, 46.84], [3.9, 3.17, 44.84], [1.92, 1.75, 44.84], [1.92, 0.36, 42.83], [3.9, 4.56, 42.83], [3.9, 3.17, 40.82], [1.92, 1.75, 40.82], [1.93, 0.38, 38.78], [3.91, 4.65, 38.91], [3.93, 3.36, 36.9], [1.95, 2.02, 36.93], [1.98, 0.92, 34.8], [3.92, 4.76, 34.89]], "relaxed_positions_A": [[1.96, 1.84, 7.48], [3.94, 0.79, 8.46], [0.0, 3.92, 10.89], [1.98, 2.33, 11.22], [0.0, 0.08, 13.32], [1.98, 1.68, 13.68], [1.98, 2.8, 16.23], [0.0, 4.4, 16.59], [1.98, 2.16, 18.67], [0.0, 0.56, 19.03], [0.0, 3.93, 21.58], [1.98, 2.33, 21.94], [0.0, 0.08, 24.02], [1.98, 1.68, 24.38], [1.98, 2.8, 26.93], [0.0, 4.4, 27.29], [1.99, 2.1, 29.4], [0.02, 0.47, 29.72], [0.0, 3.43, 32.35], [1.98, 1.84, 32.91], [1.96, 6.33, 7.48], [3.94, 5.27, 8.46], [0.0, 8.41, 10.89], [1.98, 6.82, 11.22], [0.0, 4.57, 13.32], [1.98, 6.17, 13.68], [1.98, 7.29, 16.23], [0.0, 8.89, 16.59], [1.98, 6.65, 18.67], [0.0, 5.05, 19.03], [0.0, 8.42, 21.58], [1.98, 6.82, 21.94], [0.0, 4.57, 24.02], [1.98, 6.17, 24.38], [1.98, 7.29, 26.93], [0.0, 8.89, 27.29], [1.98, 6.53, 29.42], [3.96, 4.91, 29.82], [3.92, 8.51, 32.42], [1.94, 6.99, 32.88], [1.96, 10.81, 7.48], [3.94, 9.76, 8.46], [0.0, 12.9, 10.89], [1.98, 11.3, 11.22], [0.0, 9.06, 13.32], [1.98, 10.66, 13.68], [1.98, 11.78, 16.23], [0.0, 13.38, 16.59], [1.98, 11.13, 18.67], [0.0, 9.54, 19.03], [0.0, 12.9, 21.58], [1.98, 11.3, 21.94], [0.0, 9.06, 24.02], [1.98, 10.66, 24.38], [1.98, 11.78, 26.93], [0.0, 13.38, 27.29], [1.97, 11.17, 29.41], [3.95, 9.58, 29.78], [3.89, 13.77, 32.57], [1.91, 12.27, 32.99], [1.96, 15.3, 7.48], [3.94, 14.25, 8.46], [0.0, 17.39, 10.89], [1.98, 15.79, 11.22], [0.0, 13.55, 13.32], [1.98, 15.15, 13.68], [1.98, 16.27, 16.23], [0.0, 17.87, 16.59], [1.98, 15.62, 18.67], [0.0, 14.02, 19.03], [0.0, 17.39, 21.58], [1.98, 15.79, 21.94], [0.0, 13.55, 24.02], [1.98, 15.15, 24.38], [1.98, 16.27, 26.93], [0.0, 17.87, 27.29], [1.95, 15.71, 29.36], [3.93, 14.15, 29.76], [3.68, 18.03, 32.11], [1.74, 16.63, 32.8], [1.96, 19.79, 7.48], [3.94, 18.74, 8.46], [0.0, 21.87, 10.89], [1.98, 20.28, 11.22], [0.0, 18.04, 13.32], [1.98, 19.63, 13.68], [1.98, 20.75, 16.23], [0.0, 22.35, 16.59], [1.98, 20.11, 18.67], [0.0, 18.51, 19.03], [0.0, 21.88, 21.58], [1.98, 20.28, 21.94], [0.0, 18.04, 24.02], [1.98, 19.63, 24.38], [1.98, 20.75, 26.93], [0.0, 22.35, 27.29], [2.01, 20.23, 29.33], [0.07, 18.62, 29.57], [3.93, 21.57, 32.16], [2.01, 19.98, 32.72], [3.9, 8.35, 52.38], [1.92, 7.24, 53.03], [1.92, 5.97, 50.94], [3.9, 10.16, 50.85], [3.9, 8.76, 48.85], [1.92, 7.34, 48.88], [1.92, 5.97, 46.87], [3.9, 10.16, 46.87], [3.9, 8.77, 44.87], [1.92, 7.36, 44.87], [1.92, 5.97, 42.86], [3.9, 10.16, 42.86], [3.9, 8.77, 40.85], [1.92, 7.36, 40.85], [1.93, 6.0, 38.88], [3.89, 10.11, 38.9], [3.9, 8.73, 36.9], [1.93, 7.36, 36.88], [1.94, 6.15, 34.75], [3.89, 10.04, 34.88], [3.9, 13.96, 52.38], [1.92, 12.85, 53.03], [1.92, 11.58, 50.94], [3.9, 15.77, 50.85], [3.9, 14.37, 48.85], [1.92, 12.95, 48.88], [1.92, 11.58, 46.87], [3.9, 15.77, 46.87], [3.9, 14.38, 44.87], [1.92, 12.97, 44.87], [1.92, 11.58, 42.86], [3.9, 15.77, 42.86], [3.9, 14.38, 40.85], [1.92, 12.97, 40.85], [1.91, 11.47, 38.94], [3.89, 15.79, 38.85], [3.86, 14.11, 37.09], [1.89, 12.75, 36.95], [1.91, 11.46, 34.84], [3.8, 15.32, 35.08], [3.9, 19.57, 52.38], [1.92, 18.46, 53.03], [1.92, 17.19, 50.94], [3.9, 21.38, 50.85], [3.9, 19.98, 48.85], [1.92, 18.56, 48.88], [1.92, 17.19, 46.87], [3.9, 21.38, 46.87], [3.9, 19.99, 44.87], [1.92, 18.58, 44.87], [1.92, 17.19, 42.86], [3.9, 21.38, 42.86], [3.9, 19.99, 40.85], [1.92, 18.58, 40.85], [1.91, 17.24, 38.74], [3.9, 21.36, 38.76], [3.9, 20.03, 36.64], [1.91, 18.55, 36.57], [1.82, 16.67, 34.83], [0.02, 21.93, 34.95], [3.9, 2.74, 52.38], [1.92, 1.63, 53.03], [1.92, 0.36, 50.94], [3.9, 4.55, 50.85], [3.9, 3.15, 48.85], [1.92, 1.74, 48.88], [1.92, 0.36, 46.87], [3.9, 4.55, 46.87], [3.9, 3.16, 44.87], [1.92, 1.75, 44.87], [1.92, 0.36, 42.86], [3.9, 4.55, 42.86], [3.9, 3.16, 40.85], [1.92, 1.75, 40.85], [1.93, 0.38, 38.8], [3.91, 4.64, 38.93], [3.93, 3.35, 36.92], [1.95, 1.99, 36.94], [1.99, 0.91, 34.81], [3.92, 4.73, 34.89]], "largest_force_eV_per_A": 0.025}, "notes_on_the_results": {"warnings": ["Alone, the slab of InS has rearranged, moving an atom of S by 1.9 Å. Its bare levels are that slab's, and the work is measured against it."]}, "run_times": ["structure search with the learned potential PET-MAD and D3 (180 atoms): 311 s on 16 vCPUs (AMD EPYC).", "r²SCAN+rVV10 potentials and edges of a bulk crystal in our DFT code, 2 runs (2 to 8 atoms): 4 to 10 s each on 16 vCPUs (AMD EPYC, Intel Xeon).", "HSE06 band edges of a bulk crystal in our DFT code, 2 runs (2 to 8 atoms): 6 to 8 s each on 16 vCPUs (AMD EPYC, Intel Xeon).", "r²SCAN+rVV10 relaxation of a slab in our DFT code, 3 runs (80 to 180 atoms): 60 to 519 s each on 16 vCPUs (Intel Xeon).", "r²SCAN+rVV10 single point of a slab in our DFT code, 3 runs (80 to 180 atoms): 100 to 817 s each on 16 vCPUs (Intel Xeon)."]}